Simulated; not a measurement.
{"title": "Re dissolved in ordered Ta₄N₃", "series": ["Guests in ordered Ta₄N₃, between the sites", "Guests in ordered Ta₄N₃, on the Ta site", "Re in conducting nitrides, between the sites", "Re in conducting nitrides, on a metal's site"], "method": "Plane-wave PAW DFT in our DFT code, in a neutral periodic cell of the ideal crystal, of fixed size, at 0 K, with no zero-point energy or spin–orbit coupling. The learned potential PET-MAD-S 1.6 proposed starting structures, and gives none of the values. r²SCAN relaxed them with quicker settings: a 2×2×2 k-mesh, a smearing of 0.2 eV, coarser grids, larger cores for a host's late metals, and plane waves that fade out around 390 eV. r²SCAN's energies are single points at those structures, on a 6×6×6 mesh (interpolated from a coarser one) with that cutoff at 510 eV and a search for lower electronic and magnetic states, and are extrapolated from a smearing of 0.1 eV to none. PBEsol, RPBE and optB86b-vdW gave single points on the coarse mesh, with spin only where r²SCAN has moments and with those structures stretched to each one's own lattice, and take r²SCAN's correction for the mesh. Tantalum has 13 valence electrons.", "definitions": "A solution energy is that of putting one guest atom in the crystal, and is positive where that costs energy. The guest comes from hexagonal close-packed Re. A removed host atom joins its own pure element (body-centred cubic Ta; N₂ gas), so energies for different sites aren't for one equilibrium. A relaxation volume is by how much the defect would swell the crystal at a fixed shape (which the bulk modulus also assumes), from the cell's pressure. The strain energy is roughly what that swelling would take off the solution energy, and hasn't been taken off.", "known_errors": "These solution energies haven't been checked against measurements. In tests, a final mesh 1.6 times as dense moved 9 solution energies by 0.03 eV on average (0.9% of their size, and 0.06 eV at most). Cells of twice the size moved 15 solution energies by 0.05 eV on average (1.4% of their size, and 0.19 eV at most). VASP in our DFT code's place moved 9 solution energies by 0.01 eV on average (0.3% of their size, and 0.03 eV at most).", "host": {"name": "ordered Ta₄N₃", "structure": "Nb₄N₃ type, which is rock salt with ordered vacancies on a quarter of the nitrogen sites", "space_group": "I4/mmm (139)", "r²SCAN lattice constants, Å": [4.381, 4.381, 8.578], "r²SCAN bulk modulus, GPa": 324, "supercell": "112 sites, at least 12.26 Å from their images", "formation energy, eV per atom": {"r²SCAN": -1.06, "PBEsol": -1.1, "RPBE": -0.75, "optB86b-vdW": -1.09}, "r²SCAN mean Bader charges, e": {"Ta": 1.41, "N": -1.89}}, "sites": {"on the Ta site": {"solution energy, eV": {"against pure Ta": {"r²SCAN": 2.33, "PBEsol": 2.2, "RPBE": 2.18, "optB86b-vdW": 2.2}}, "agreement": "r²SCAN, PBEsol, RPBE and optB86b-vdW put it from 2.18 to 2.33 eV, a spread of 6% of r²SCAN's value.", "in r²SCAN": {"guest's nearest atoms' distances, Å": {"N": [2.12, 2.13, 2.17, 2.17]}, "guest's Bader charge, e": 0.46, "guest's Bader volume, Å³": 15.7, "guest's moment, μB": 0.0, "relaxation volume, Å³": -2.5, "those distances in the perfect crystal, Å": {"N": [2.14, 2.14, 2.19, 2.19]}, "guest's distance from the site, Å": 0.05, "largest move of a host atom, Å": 0.06, "strain energy of the fixed cell, eV": 0.0, "atoms around the guest (x y z from it, Å)": "N 0.00 0.00 -2.12; N 0.00 0.00 2.13; N 0.00 -2.17 0.07; N 0.00 2.17 0.07; Ta -2.19 0.00 -1.94; Ta 2.19 0.00 -1.94; Ta 2.18 0.00 2.05; Ta -2.18 0.00 2.05; Ta 2.17 -2.18 0.05; Ta -2.17 -2.18 0.05; Ta 2.17 2.18 0.05; Ta -2.17 2.18 0.05; Ta 0.00 -2.19 -2.20; Ta 0.00 2.19 -2.20; Ta 0.00 -2.19 2.36; Ta 0.00 2.19 2.36", "each Wyckoff site's energy over the lowest, with the quicker settings, eV": [["4c", 0.0], ["4e", 0.43]]}}, "added, as an interstitial": {"solution energy, eV": {"r²SCAN": 8.26, "PBEsol": 8.18, "RPBE": 7.87, "optB86b-vdW": 7.99}, "agreement": "r²SCAN, PBEsol, RPBE and optB86b-vdW put it from 7.87 to 8.26 eV, a spread of 5% of r²SCAN's value.", "in r²SCAN": {"form": "The guest lies off the sites, 1.73 Å from the nearest.", "guest's nearest atoms' distances, Å": {"N": [2.33, 2.33, 2.35], "Ta": [2.38, 2.38, 2.38, 2.57, 2.78, 2.78, 3.0]}, "guest's Bader charge, e": -0.67, "guest's Bader volume, Å³": 16.0, "guest's moment, μB": 0.0, "relaxation volume, Å³": 19.0, "atoms around the guest (x y z from it, Å)": "N -0.53 1.58 -1.62; N 1.58 -0.53 -1.62; N 1.63 1.63 0.43; Ta -0.69 2.20 0.58; Ta 2.20 -0.69 0.58; Ta -0.82 -0.81 -2.08; Ta -0.50 -0.50 2.47; Ta -0.47 -2.71 0.39; Ta -2.71 -0.47 0.39; Ta 1.65 1.65 -1.89; N 1.77 -0.54 2.64; N -0.54 1.77 2.64; N 1.74 -2.75 0.42; N -2.76 1.75 0.42; N -0.50 -2.83 -1.75; N -2.83 -0.50 -1.75", "strain energy of the fixed cell, eV": 0.28}}}, "notes_on_the_results": {"doubts": ["In r²SCAN this ideal crystal would gain by forming vacancies at any chemical potentials, so a real one probably differs from it, and nothing is given for an equilibrium."]}, "run_times": ["r²SCAN relaxation of the perfect supercell, in our DFT code (112 atoms): 73 s on 16 vCPUs (AMD EPYC).", "r²SCAN single points at the full cutoff, on the fine mesh with a search for lower electronic states, and on the coarse mesh, in our DFT code (112 atoms): 1,028 s on 16 vCPUs (AMD EPYC).", "single points in PBEsol, RPBE, optB86b-vdW, in our DFT code (112 atoms): 108 s on 8 vCPUs (AMD EPYC).", "relaxations of a reference crystal or molecule in each functional, in our DFT code, 8 runs (1 to 7 atoms): 5 to 128 s each on 8 vCPUs (AMD EPYC).", "a search for single sites' forms with the learned potential PET-MAD-S 1.6, which only proposes structures (112 atoms): 191 s on 4 vCPUs (Intel Xeon).", "r²SCAN relaxations of one site, in our DFT code (112 atoms): 622 s on 8 vCPUs (AMD EPYC 9755).", "r²SCAN single points at the full cutoff, on the fine mesh with a search for lower electronic states, and on the coarse mesh, in our DFT code, 7 runs (112 to 113 atoms): 43 to 59 s each on one H100.", "single points in PBEsol, RPBE, optB86b-vdW, in our DFT code, 2 runs (112 to 113 atoms): 10 to 31 s each on one H100.", "a search for forms and paths with the learned potential PET-MAD-S 1.6, which only proposes structures, 2 runs (113 atoms): 3,416 to 5,186 s each on 8 vCPUs (AMD EPYC, Intel Xeon).", "a stretch of the search for the lowest path, which is many r²SCAN relaxations and elastic bands, in our DFT code, 2 runs (113 atoms): 485 to 772 s each on one H100."]}